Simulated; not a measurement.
{"series": "Adsorption of trimethylsilyl compounds, Me3SiX, on hydroxylated bixbyite In₂O₃(111), with 3.4 bridging OH per nm²", "what_changes": "the group X", "about": "These values are gathered from the members' own records, and the series may have further members that aren't given here. A pair of members is compared in the methods that have both. The methods disagree on it if two put it in opposite orders, each by more than any stated margin, and it's otherwise too close to tell if one is within that margin. Signs are counted likewise. A percentage is null where the mean size is within the margin. Agreement between methods doesn't show that they're right.", "quantities": [{"quantity": "adsorption energy, in eV", "methods_and_checks": ["Plane-wave PAW DFT, with one adsorbate in a periodic slab's cell. A learned potential proposed the poses, r²SCAN+rVV10 relaxed the best, and the other functionals took its lowest structure, which they relaxed again on metals and left as it was elsewhere, so another form may be lower in them. Each value is for the lowest structure found in which the adsorbate stays whole, counted from the clean slab and the free adsorbate, and is negative for binding. A member that reacted in every start, or in effect in its lowest structure, is missing. Reactions weren't searched for and no barrier was calculated, so a member with no remark on a lower product may be only metastable too. Members can also differ in their cell, as each one's coverage shows, and unlike surfaces in their slab's thickness and in how fully they're ended."], "members": [{"member": "SiHMe3", "note": "0.6 per nm²; no bond to the surface; the search also met a lower product of a reaction, at -1.16 eV in r²SCAN+rVV10; that product may have a partly filled band, so its energy may depend more than usual on the coverage; its class is unchecked against measurements; its own record has a doubt", "r²SCAN+rVV10": -0.7, "rev-vdW-DF2": -0.57, "RPBE-D3": -0.65, "HSE06-D3": -0.84, "ωB97M-V": -0.72}, {"member": "SiMe4", "note": "0.6 per nm²; no bond to the surface; its class is unchecked against measurements; its own record has a doubt", "r²SCAN+rVV10": -0.6, "rev-vdW-DF2": -0.46, "RPBE-D3": -0.56, "HSE06-D3": -0.69, "ωB97M-V": -0.62}, {"member": "SiMe3Cl", "note": "0.6 per nm²; Cl partly bonded to the surface's In at 2.98 Å; the search also met a lower product of a reaction, at -1.96 eV in r²SCAN+rVV10; its class is unchecked against measurements", "r²SCAN+rVV10": -0.68, "rev-vdW-DF2": -0.53, "RPBE-D3": -0.58, "HSE06-D3": -0.76, "ωB97M-V": -0.7}, {"member": "SiMe3(NMe2)", "note": "0.6 per nm²; N partly bonded to the surface's In at 2.71 Å; its class is unchecked against measurements", "r²SCAN+rVV10": -1.02, "rev-vdW-DF2": -0.73, "RPBE-D3": -0.8, "HSE06-D3": -1.03, "ωB97M-V": -1.05}, {"member": "SiMe3(NHSiMe3)", "note": "0.6 per nm²; hydrogen-bonded; its class is unchecked against measurements", "r²SCAN+rVV10": -1.02, "rev-vdW-DF2": -0.86, "RPBE-D3": -0.97, "HSE06-D3": -1.23, "ωB97M-V": -1.06}], "agreement": {"margin": 0.05, "all methods": {"on_each_member's_sign": {"agree": 5, "disagree": 0}, "on_each_pair's_order": {"agree": 7, "disagree": 0, "too_close_to_tell": 3}}, "rev-vdW-DF2 against r²SCAN+rVV10": {"on_each_member's_sign": {"agree": 5, "disagree": 0}, "on_each_pair's_order": {"agree": 8, "disagree": 0, "too_close_to_tell": 2}, "mean_difference": 0.174, "mean_absolute_difference_as_percent_of_the_mean_size": 21.6, "mean_absolute_difference_in_changes_between_members_as_percent_of_their_mean_size": 28.8}, "RPBE-D3 against r²SCAN+rVV10": {"on_each_member's_sign": {"agree": 5, "disagree": 0}, "on_each_pair's_order": {"agree": 7, "disagree": 0, "too_close_to_tell": 3}, "mean_difference": 0.092, "mean_absolute_difference_as_percent_of_the_mean_size": 11.4, "mean_absolute_difference_in_changes_between_members_as_percent_of_their_mean_size": 34.7}, "HSE06-D3 against r²SCAN+rVV10": {"on_each_member's_sign": {"agree": 5, "disagree": 0}, "on_each_pair's_order": {"agree": 8, "disagree": 0, "too_close_to_tell": 2}, "mean_difference": -0.106, "mean_absolute_difference_as_percent_of_the_mean_size": 13.2, "mean_absolute_difference_in_changes_between_members_as_percent_of_their_mean_size": 39.0}, "ωB97M-V against r²SCAN+rVV10": {"on_each_member's_sign": {"agree": 5, "disagree": 0}, "on_each_pair's_order": {"agree": 8, "disagree": 0, "too_close_to_tell": 2}, "mean_difference": -0.026, "mean_absolute_difference_as_percent_of_the_mean_size": 3.2, "mean_absolute_difference_in_changes_between_members_as_percent_of_their_mean_size": 4.2}}}]}